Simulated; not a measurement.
{"material": "Fd-3m ZnCr₂O₄(111) on P6₃/mmc InGaO₃(0001)", "family": "junctions of semiconductors and insulators", "design": {"substrate": "InGaO3", "film": "ZnCr2O4", "fit": 1}, "method": "One abrupt interface between two stoichiometric slabs in vacuum, at 0 K, with the film strained to the substrate. Indices are on the axes of each space group's standard setting. Each crystal was relaxed beforehand in r²SCAN+rVV10 in VASP. The learned potential PET-MAD ranked its faces and endings, and with D3 chose the arrangement, and but for magnetic metals and some other magnets set the film's thinning and inner displacements and each slab's far face, which DFT holds as they are. r²SCAN+rVV10 in our DFT code (PAW, 480 eV, dipole correction) relaxed up to 6 Å on each side of the interface, and the same atoms of each slab alone, for up to three pairs of endings. The values are those of the pair with the highest work of separation less the cost of its two cuts, which is the potential's less what the bare slabs gain in DFT. Band edges are those of the unstrained bulk crystals in HSE06, plus any spin–orbit shift from r²SCAN in VASP, lined up by the atoms' potentials in each slab's middle, and followed to the interface along any field there.", "check_against_measurements": {"summary": "The valence offsets were compared with published measurements on 103 pairs, whatever face was measured, and the conduction offsets on 40, many of them derived from measured gaps. They were 0.91 and 0.93 eV off (root mean square). Half of the valence offsets were within 0.38 eV, but 19 missed by over 1 eV, and the worst by 3.9 eV. Sorted afterwards, those with a face that is said to be made neutral by a partly filled plane, or with a warning of a field, did no better than predicting no change, and those with a gap of over 6 eV were about 1.2 eV off. The work and the dipole are unchecked. About a fifth of the library was added after this comparison: most of its magnets, ordered alloys and semimetals, every crystal of over 24 atoms, and those with Pr, Nd or a noble gas.", "properties": {"valence offset": {"bar": "missed, with a mean error in a change of 0.92 eV, against a bar of 0.35 and 1.76 for predicting no change", "least_change_taken_as_resolved": "0.95 eV"}, "conduction offset": {"bar": "missed, with a mean error in a change of 0.70 eV, against a bar of 0.35 and 1.42 for predicting no change", "least_change_taken_as_resolved": "0.95 eV"}}}, "warnings": ["HSE06 can miss a magnet's gap by over 1 eV. It makes those of iron(III)'s and chromium(III)'s oxides too wide, and those of manganese(II)'s compounds too narrow.", "Nothing tests how far the two crystals would react in time, or whether this interface could be grown. Other faces, endings or oxygen contents can give very different values."], "caution": "Some of these results are doubtful; see the notes after them.", "substrate": {"formula": "InGaO3", "space_group": "P6_3/mmc", "lattice_lengths_A": [3.322, 3.322, 12.027], "face": "(0001)", "cells_in_the_ending": 2, "outer_planes_before_relaxing": "GaO, O₂ at 2.0 Å", "on_the_relaxed_bare_face": "each element's outermost atom lies at a depth of 0.0 Å for O, 0.7 Å for Ga and 3.5 Å for In", "hse06_gap_eV": 3.3, "r2scan_rvv10_gap_without_spin_orbit_coupling_eV": 2.19, "spin_orbit_coupling_included": true, "bare_ionisation_energy_eV": 8.01, "bare_electron_affinity_eV": 4.71}, "film": {"formula": "ZnCr2O4", "space_group": "Fd-3m", "lattice_lengths_A": [8.343, 8.343, 8.243], "face": "(111)", "cells_in_the_ending": 2, "outer_planes_before_relaxing": "O, Cr at 1.2 Å, Zn₂ at 1.8 Å, O₇ at 2.5 Å", "on_the_relaxed_bare_face": "each element's outermost atom lies at a depth of 0.0 Å for O, 1.2 Å for Cr and 1.2 Å for Zn", "space_group_note": "The group is that without the spins. The cell was relaxed in a magnetic order of lower symmetry.", "note": "The lattice lengths are the unstrained crystal's, and the bare levels the strained film's.", "hse06_gap_eV": 4.26, "r2scan_rvv10_gap_without_spin_orbit_coupling_eV": 2.34, "spin_orbit_coupling_included": false, "bare_ionisation_energy_eV": 6.98, "bare_electron_affinity_eV": 2.73}, "fit": "2 cells of ZnCr₂O₄(111) on 6 of InGaO₃(0001), with [10-1] along [01-10], in 57.3 Å² and 202 atoms; the film is strained by −1.7% and −2.5% in the plane and +1.5% along its normal", "values": {"valence_offset_eV": 2.23, "conduction_offset_eV": 3.19, "work_of_separation_J_per_m2": 1.28, "shortest_distance_across_A": 1.76, "interface_dipole_eV": 1.2, "alignment": "staggered (type II), with the lower conduction edge in InGaO₃ and the higher valence edge in ZnCr₂O₄"}, "standard_errors": {"valence_offset_eV": 0.2, "conduction_offset_eV": 0.2, "interface_dipole_eV": 0.2}, "definitions": {"valence_offset_eV": "The film's valence edge less the substrate's.", "conduction_offset_eV": "The film's conduction edge less the substrate's.", "work_of_separation_J_per_m2": "The energy to part the interface into two relaxed slabs, with the film still strained.", "shortest_distance_across_A": "The shortest distance between an atom of the substrate and one of the film.", "interface_dipole_eV": "How far joining raises the film's levels against the substrate's, from where a common vacuum level puts them.", "standard_errors": "Rough allowances for tied endings, a field in a slab, charge in r²SCAN's bands or a semimetal's gap on the k-mesh. They aren't statistical, and leave out the method's own error."}, "search": ["the learned potential PET-MAD, with D3's dispersion, relaxed 32 placings of 2 pairs of endings, and has a work of separation of 1.27 J/m² for this one", "InGaO₃(0001) is made neutral by a partly filled outer plane, and ends, before relaxing and in 2 cells of its face, in GaO, O₂ at 2.0 Å", "ZnCr₂O₄(111) is made neutral by a partly filled outer plane, and ends, before relaxing and in 2 cells of its face, in O, Cr at 1.2 Å, Zn₂ at 1.8 Å, O₇ at 2.5 Å", "the potential has no spin, and was given Ga in place of Cr"], "other_endings": ["in the same DFT with ZnCr₂O₄ ending in O, Cr at 1.3 Å, Zn₂ at 1.9 Å, O₇ at 2.5 Å, which ranks 0.20 J/m² behind: valence offset +2.07 eV, conduction offset +3.03 eV, dipole +0.88 eV and work of separation 1.08 J/m², with a bare ionisation energy of 6.82 eV for ZnCr₂O₄ and O–Ga nearest across (its joined cell's furthest atom, of Ga, moved 1.54 Å; less sure, for a field in a slab, charge in r²SCAN's own bands, states deep in a bare slab's gap, a rearranged joined cell and a rearranged bare slab)"], "bonding": "shortest distance across 1.76 Å (O–Ga, the film's atom first); contacts within 1.17 times their covalent radii and 0.7 Å of both atoms' shortest: O–Ga 1.7 per nm² at 1.76 Å, Cr–O 1.7 per nm² at 1.95 Å, Zn–O 3.5 per nm² at 2.01 Å", "magnetism": ["bulk ZnCr₂O₄ is antiferromagnetic, with 2.8 µB on Cr, which came lowest from 2 collinear starts in VASP's r²SCAN before it was relaxed, by 16 meV for each magnetic atom; longer and non-collinear orders weren't tried, and the real crystal's may differ", "in our DFT code's spheres, which differ from VASP's, its magnetic atoms nearest the interface have 2.3 µB on Cr, against 2.1 µB on Cr at the bare face; inside the slab they have 2.4 µB on Cr", "ZnCr₂O₄'s cells are counted as magnetic ones, and its slab's moments needn't cancel", "ZnCr₂O₄'s edges leave out spin–orbit coupling", "with spins started as in the bulk, the joined cell has −0.1 µB, and its parts 0.0"], "moments_of_the_structures_atoms_bohr_magnetons": [-0.0, -0.0, -0.0, -0.0, -0.0, -0.0, -0.0, -0.0, -0.0, -0.0, -0.0, -0.0, -0.0, -0.0, -0.0, -0.0, -0.0, -0.0, -0.0, -0.0, -0.0, -0.0, -0.0, -0.0, -0.0, -0.0, -0.0, 0.0, -0.0, -0.0, -0.0, -0.0, -0.0, -0.0, -0.0, -0.0, -0.0, -0.0, -0.0, -0.0, -0.0, -0.0, -0.0, -0.0, -0.0, -0.0, -0.0, -0.0, -0.0, -0.0, -0.0, -0.0, -0.0, 0.0, -0.0, -0.0, 0.0, 0.0, -0.0, -0.0, -0.0, -0.0, -0.0, -0.0, -0.0, -0.0, -0.0, -0.0, -0.0, -0.0, -0.0, -0.0, -0.0, -0.0, -0.0, -0.0, -0.0, -0.0, -0.0, -0.0, -0.0, -0.0, -0.0, -0.0, -0.0, -0.0, -0.0, -0.0, -0.02, -0.0, 0.04, -2.11, -0.01, 0.0, -0.02, -0.04, -0.0, 0.02, 0.01, 0.01, 0.01, 2.28, 2.34, -2.32, 2.28, 2.23, -2.19, 0.01, 0.0, 0.01, 0.02, -0.0, -0.02, 0.0, -0.02, -0.0, -0.0, -2.39, -2.36, 0.0, -0.0, -0.01, -0.0, -0.01, -0.01, 0.01, 0.01, 0.01, 0.01, 2.36, 2.37, -2.35, 2.36, 2.36, -2.35, 0.01, 0.01, 0.01, 0.01, -0.0, -0.01, -0.0, -0.01, 0.0, 0.0, -2.38, -2.38, 0.0, 0.0, -0.0, -0.01, -0.0, -0.01, 0.01, 0.01, 0.01, 0.01, 2.36, 2.36, -2.35, 2.36, 2.37, -2.35, 0.01, 0.01, 0.01, 0.01, -0.01, -0.01, -0.0, -0.01, 0.0, 0.0, -2.37, -2.38, -0.0, -0.0, 0.0, -0.02, -0.01, -0.02, 0.01, 0.01, 0.01, 0.01, 2.26, 2.22, -2.21, 2.32, 2.33, -2.37, 0.01, 0.01, -0.01, 0.01, -0.01, -0.01, -0.01, -0.0, -0.01, -2.28, 0.0], "structure": {"cell_A": [[-4.982, -2.877, 0.0], [4.982, -8.63, 0.0], [0.0, 0.0, 56.0]], "symbols": "Ga O O O In In O O Ga O Ga O O O In In O O Ga O Ga O O O In In O O O Ga Ga O O O In In O O Ga O Ga O O O In In O O Ga O Ga O O O In In O O O Ga Ga O O O In In O O Ga O Ga O O O In In O O Ga O Ga O O O In In O O O Ga O Cr Zn Zn O O O O O O O Cr Cr Cr Cr Cr Cr O O O O O O O O Zn Zn Cr Cr Zn Zn O O O O O O O O Cr Cr Cr Cr Cr Cr O O O O O O O O Zn Zn Cr Cr Zn Zn O O O O O O O O Cr Cr Cr Cr Cr Cr O O O O O O O O Zn Zn Cr Cr Zn Zn O O O O O O O O Cr Cr Cr Cr Cr Cr O O O O O O O Zn Zn Cr O", "substrate_atoms": 90, "positions_from_the_learned_potential_A": [[0.37, -7.46, 8.14], [-0.4, -5.99, 7.44], [1.62, -4.82, 10.0], [0.04, -7.65, 9.92], [3.28, -5.78, 10.96], [0.03, -5.73, 11.11], [-0.01, -3.84, 12.12], [-1.65, -6.7, 12.04], [-0.0, -3.84, 14.04], [-1.66, -8.63, 14.04], [-1.66, -6.71, 14.04], [-0.0, -5.75, 14.04], [-0.0, -3.84, 15.99], [-1.66, -6.71, 15.99], [-1.66, -8.63, 17.04], [-0.0, -5.75, 17.04], [1.66, -4.79, 18.1], [-0.0, -7.67, 18.1], [1.66, -4.79, 20.05], [-1.66, -8.63, 20.05], [-0.0, -7.67, 20.05], [-0.0, -5.75, 20.05], [1.67, -4.82, 22.0], [0.08, -7.62, 22.09], [-1.64, -8.63, 22.86], [0.04, -5.7, 23.13], [0.04, -3.83, 24.07], [-1.66, -6.7, 24.12], [-1.67, -8.26, 26.59], [-1.89, -6.64, 25.93], [-1.29, -4.58, 8.14], [-2.06, -3.11, 7.44], [-0.04, -1.94, 10.0], [-1.62, -4.77, 9.92], [1.62, -2.9, 10.96], [-1.63, -2.86, 11.11], [3.31, -9.59, 12.12], [-3.31, -3.83, 12.04], [-1.66, -0.96, 14.04], [1.66, -2.88, 14.04], [-3.32, -3.84, 14.04], [-1.66, -2.88, 14.04], [-1.66, -0.96, 15.99], [-3.32, -3.84, 15.99], [1.66, -2.88, 17.04], [-1.66, -2.88, 17.04], [-0.0, -1.92, 18.1], [-1.66, -4.79, 18.1], [-0.0, -1.92, 20.05], [1.66, -2.88, 20.05], [-1.66, -4.79, 20.05], [-1.66, -2.88, 20.05], [0.03, -1.89, 21.98], [-1.67, -4.81, 22.02], [1.63, -2.87, 22.99], [-1.62, -2.85, 23.02], [-1.66, -1.0, 24.06], [-3.32, -3.82, 24.14], [-2.2, -5.06, 26.63], [-3.02, -3.67, 25.93], [-2.95, -1.71, 8.14], [1.26, -8.86, 7.44], [3.28, -7.69, 10.0], [1.7, -10.52, 9.92], [4.94, -8.65, 10.96], [1.69, -8.61, 11.11], [1.65, -6.72, 12.12], [0.01, -9.58, 12.04], [1.66, -6.71, 14.04], [0.0, 0.0, 14.04], [-0.0, -9.59, 14.04], [1.66, -8.63, 14.04], [1.66, -6.71, 15.99], [-0.0, -9.59, 15.99], [0.0, 0.0, 17.04], [1.66, -8.63, 17.04], [3.32, -7.67, 18.1], [1.66, -10.55, 18.1], [3.32, -7.67, 20.05], [0.0, 0.0, 20.05], [1.66, -10.55, 20.05], [1.66, -8.63, 20.05], [3.28, -7.68, 21.97], [1.59, -10.55, 22.04], [4.92, -8.63, 23.05], [1.66, -8.68, 23.19], [1.91, -6.78, 24.29], [-0.25, -9.62, 24.22], [3.55, -8.32, 26.72], [3.35, -6.96, 25.56], [0.28, -8.92, 48.56], [1.3, -8.22, 47.3], [-1.07, -9.35, 47.36], [-1.8, -2.46, 46.43], [2.24, -9.47, 46.13], [2.29, -6.89, 46.48], [-2.7, -4.02, 46.06], [-0.09, -8.13, 45.95], [0.0, -2.46, 46.07], [-0.21, -10.94, 46.0], [-0.19, -5.25, 45.9], [-4.32, -3.83, 45.14], [0.64, -9.58, 44.87], [3.17, -8.15, 44.97], [0.59, -6.67, 44.94], [0.53, -3.8, 44.89], [-1.8, -5.13, 44.86], [1.54, -8.09, 43.93], [-3.45, -5.35, 43.94], [-3.63, -2.4, 43.79], [1.37, -5.26, 43.81], [-0.94, -9.72, 43.73], [-0.9, -0.84, 43.81], [-0.94, -3.92, 43.64], [-0.96, -6.56, 43.73], [-1.86, -2.33, 43.04], [-1.83, -8.15, 43.07], [-0.15, -11.07, 42.52], [-0.14, -5.29, 42.48], [1.54, -8.17, 41.94], [-3.45, -5.3, 41.96], [-4.37, -3.74, 41.23], [0.61, -9.73, 41.24], [0.62, -6.61, 41.23], [0.61, -3.98, 41.24], [3.34, -8.16, 41.21], [-1.64, -5.28, 41.21], [-1.81, -2.41, 41.12], [-1.81, -8.17, 41.12], [-0.96, -3.85, 40.06], [-0.96, -0.97, 40.06], [-3.45, -2.41, 40.06], [-0.96, -9.6, 40.06], [-0.96, -6.73, 40.06], [1.53, -5.29, 40.06], [-0.11, -11.04, 39.0], [-0.11, -5.29, 39.0], [-0.27, -2.42, 38.91], [-0.27, -8.17, 38.91], [2.45, -9.72, 38.89], [-2.52, -3.72, 38.88], [-2.53, -6.84, 38.89], [2.46, -6.6, 38.88], [-3.44, -5.28, 38.2], [1.54, -8.16, 38.2], [-1.76, -2.41, 37.62], [-1.76, -8.17, 37.62], [-0.08, -11.05, 37.05], [-0.08, -5.29, 37.05], [-0.99, -3.74, 36.36], [-1.0, -1.1, 36.36], [-0.99, -9.49, 36.36], [-1.0, -6.86, 36.36], [-3.25, -2.4, 36.34], [1.73, -5.28, 36.34], [-3.42, -5.29, 36.25], [1.57, -8.17, 36.25], [-2.56, -6.73, 35.19], [-2.57, -3.85, 35.19], [-0.07, -2.41, 35.19], [2.42, -9.6, 35.19], [2.42, -6.73, 35.19], [-0.07, -8.17, 35.19], [-1.71, -2.41, 34.13], [-1.71, -8.17, 34.13], [-1.88, -5.3, 34.04], [3.1, -8.17, 34.04], [-4.14, -3.97, 34.02], [0.85, -3.72, 34.01], [0.84, -6.84, 34.02], [0.85, -9.48, 34.01], [-0.08, -5.28, 33.27], [-0.07, -11.04, 33.31], [-3.39, -5.28, 32.75], [1.6, -8.15, 32.73], [-1.7, -2.47, 32.15], [-1.66, -8.26, 32.18], [-2.59, -6.67, 31.62], [-2.58, -4.04, 31.47], [2.4, -9.51, 31.53], [2.36, -6.88, 31.44], [0.1, -2.47, 31.46], [0.12, -8.18, 31.45], [-0.1, -5.26, 31.3], [-0.04, -11.12, 31.37], [0.79, -6.78, 30.09], [0.93, -3.94, 30.38], [-1.74, -5.5, 30.35], [-4.16, -3.93, 30.26], [0.82, -9.66, 30.38], [3.3, -8.21, 30.34], [-3.35, -5.37, 29.34], [1.69, -8.3, 29.23], [1.45, -5.28, 29.2], [-3.47, -2.42, 29.21], [-0.86, -6.64, 29.2], [-0.76, -9.74, 29.17], [-0.79, -0.9, 29.07], [-1.76, -8.2, 28.6], [2.53, -9.67, 27.93], [-0.01, -11.04, 27.97], [-3.58, -2.16, 26.66]], "relaxed_positions_A": [[0.37, -7.46, 8.14], [-0.4, -5.99, 7.44], [1.62, -4.82, 10.0], [0.04, -7.65, 9.92], [3.28, -5.78, 10.96], [0.03, -5.73, 11.11], [-0.01, -3.84, 12.12], [-1.65, -6.7, 12.04], [0.0, -3.84, 14.04], [-1.66, -8.63, 14.04], [-1.66, -6.71, 14.04], [0.0, -5.75, 14.04], [0.0, -3.84, 15.99], [-1.66, -6.71, 15.99], [-1.66, -8.63, 17.04], [0.0, -5.75, 17.04], [1.66, -4.79, 18.1], [0.0, -7.67, 18.1], [1.66, -4.79, 20.05], [-1.66, -8.63, 20.05], [0.0, -7.67, 20.05], [0.0, -5.75, 20.05], [1.68, -4.81, 22.0], [0.08, -7.62, 22.08], [-1.63, -8.63, 22.86], [0.05, -5.7, 23.13], [0.04, -3.82, 24.07], [-1.65, -6.7, 24.13], [-1.67, -8.25, 26.58], [-1.84, -6.61, 25.94], [-1.29, -4.58, 8.14], [-2.06, -3.11, 7.44], [-0.04, -1.94, 10.0], [-1.62, -4.77, 9.92], [1.62, -2.9, 10.96], [-1.63, -2.86, 11.11], [3.31, -9.59, 12.12], [-3.31, -3.83, 12.04], [-1.66, -0.96, 14.04], [1.66, -2.88, 14.04], [-3.32, -3.84, 14.04], [-1.66, -2.88, 14.04], [-1.66, -0.96, 15.99], [-3.32, -3.84, 15.99], [1.66, -2.88, 17.04], [-1.66, -2.88, 17.04], [0.0, -1.92, 18.1], [-1.66, -4.79, 18.1], [0.0, -1.92, 20.05], [1.66, -2.88, 20.05], [-1.66, -4.79, 20.05], [-1.66, -2.88, 20.05], [0.04, -1.89, 21.97], [-1.67, -4.81, 22.01], [1.64, -2.87, 23.01], [-1.61, -2.85, 23.01], [-1.65, -1.0, 24.06], [-3.3, -3.83, 24.15], [-2.12, -5.03, 26.64], [-2.92, -3.63, 25.91], [-2.95, -1.71, 8.14], [1.26, -8.86, 7.44], [3.28, -7.69, 10.0], [1.7, -10.52, 9.92], [4.94, -8.65, 10.96], [1.69, -8.61, 11.11], [1.65, -6.72, 12.12], [0.01, -9.58, 12.04], [1.66, -6.71, 14.04], [0.0, 0.0, 14.04], [0.0, -9.59, 14.04], [1.66, -8.63, 14.04], [1.66, -6.71, 15.99], [0.0, -9.59, 15.99], [0.0, 0.0, 17.04], [1.66, -8.63, 17.04], [3.32, -7.67, 18.1], [1.66, -10.55, 18.1], [3.32, -7.67, 20.05], [0.0, 0.0, 20.05], [1.66, -10.55, 20.05], [1.66, -8.63, 20.05], [3.28, -7.69, 21.97], [1.59, -10.55, 22.04], [4.92, -8.63, 23.07], [1.66, -8.68, 23.2], [1.91, -6.77, 24.28], [-0.24, -9.61, 24.22], [3.56, -8.3, 26.72], [3.35, -6.95, 25.56], [0.25, -8.95, 48.56], [1.26, -8.26, 47.29], [-1.1, -9.39, 47.36], [-1.84, -2.49, 46.42], [2.2, -9.51, 46.13], [2.26, -6.92, 46.47], [-2.73, -4.06, 46.05], [-0.13, -8.17, 45.95], [-0.03, -2.49, 46.06], [-0.24, -10.98, 46.0], [-0.23, -5.29, 45.89], [-4.36, -3.86, 45.14], [0.6, -9.62, 44.87], [3.13, -8.19, 44.96], [0.55, -6.71, 44.93], [0.49, -3.83, 44.88], [-1.83, -5.17, 44.86], [1.5, -8.12, 43.92], [-3.48, -5.39, 43.94], [-3.67, -2.44, 43.79], [1.33, -5.3, 43.81], [-0.98, -9.76, 43.73], [-0.94, -0.88, 43.81], [-0.97, -3.96, 43.63], [-1.0, -6.59, 43.73], [-1.89, -2.36, 43.04], [-1.87, -8.18, 43.07], [-0.19, -11.11, 42.51], [-0.18, -5.33, 42.47], [1.5, -8.21, 41.93], [-3.48, -5.34, 41.95], [-4.4, -3.77, 41.23], [0.57, -9.77, 41.23], [0.58, -6.65, 41.23], [0.57, -4.02, 41.23], [3.3, -8.19, 41.21], [-1.68, -5.32, 41.21], [-1.84, -2.45, 41.11], [-1.84, -8.2, 41.11], [-0.99, -3.89, 40.05], [-0.99, -1.01, 40.05], [-3.48, -2.45, 40.06], [-0.99, -9.64, 40.05], [-0.99, -6.76, 40.05], [1.5, -5.33, 40.06], [-0.14, -11.08, 39.0], [-0.14, -5.33, 39.0], [-0.31, -2.46, 38.9], [-0.31, -8.21, 38.9], [2.42, -9.76, 38.88], [-2.56, -3.76, 38.88], [-2.57, -6.88, 38.88], [2.42, -6.64, 38.88], [-3.48, -5.32, 38.19], [1.5, -8.2, 38.19], [-1.8, -2.45, 37.62], [-1.8, -8.2, 37.62], [-0.12, -11.08, 37.04], [-0.12, -5.33, 37.04], [-1.03, -3.77, 36.35], [-1.03, -1.14, 36.36], [-1.03, -9.53, 36.35], [-1.03, -6.89, 36.36], [-3.29, -2.44, 36.34], [1.7, -5.32, 36.34], [-3.45, -5.33, 36.24], [1.53, -8.2, 36.24], [-2.6, -6.76, 35.18], [-2.6, -3.89, 35.18], [-0.11, -2.45, 35.19], [2.38, -9.64, 35.18], [2.38, -6.76, 35.18], [-0.11, -8.2, 35.19], [-1.75, -2.45, 34.13], [-1.75, -8.2, 34.13], [-1.91, -5.33, 34.03], [3.07, -8.21, 34.03], [-4.17, -4.0, 34.01], [0.81, -3.76, 34.01], [0.81, -6.88, 34.01], [0.81, -9.51, 34.01], [-0.11, -5.32, 33.28], [-0.11, -11.08, 33.33], [-3.42, -5.31, 32.75], [1.57, -8.19, 32.74], [-1.72, -2.49, 32.16], [-1.7, -8.27, 32.19], [-2.61, -6.66, 31.55], [-2.62, -4.05, 31.47], [2.38, -9.52, 31.53], [2.35, -6.9, 31.46], [0.07, -2.48, 31.45], [0.07, -8.19, 31.46], [-0.07, -5.34, 31.32], [-0.05, -11.1, 31.4], [0.75, -6.77, 30.2], [0.9, -3.92, 30.33], [-1.76, -5.47, 30.3], [-4.19, -3.92, 30.29], [0.8, -9.66, 30.37], [3.27, -8.23, 30.34], [-3.39, -5.36, 29.3], [1.64, -8.29, 29.23], [1.45, -5.3, 29.22], [-3.44, -2.43, 29.23], [-0.87, -6.67, 29.18], [-0.77, -9.81, 29.16], [-0.81, -0.86, 29.07], [-1.75, -8.24, 28.59], [2.52, -9.57, 27.87], [0.06, -11.06, 27.99], [-3.5, -2.13, 26.64]], "largest_force_eV_per_A": 0.067}, "notes_on_the_results": {"warnings": ["The slab of InGaO₃ carries a field, by which its levels are put 0.28 eV lower at the interface than in its middle. The values are less sure for that.", "InGaO₃'s bare levels, and so the dipole, are those of its partly filled plane, and may be far from a real surface's. So may the line-up, where the crystals hardly bond.", "The slab of ZnCr₂O₄ carries a field, by which its levels are put 0.24 eV higher at the interface than in its middle. The values are less sure for that.", "Alone, the slab of ZnCr₂O₄ has states deep in its gap, as a face that isn't fully reconstructed does. Its bare levels, the dipole and the work may therefore be far from a real surface's, and so may the line-up where the crystals hardly bond.", "In r²SCAN's narrower gaps the two crystals' bands overlap, so charge that passes between them may make the offsets too small.", "The joined cell has rearranged, moving an atom of Ga in InGaO₃ by 1.7 Å and an atom of O in ZnCr₂O₄ by 1.8 Å, and another search could end elsewhere.", "The crystals have begun to react or mix, and the values include that. These atoms have lost at least half of their shortest bonds to their own crystal, and are bonded to the other: 1 O of InGaO₃ (from Ga to Cr).", "Alone, the slab of ZnCr₂O₄ has rearranged, moving an atom of O by 2.2 Å, much as in the joined cell. Its bare levels are that slab's, and the work is measured against it."]}, "run_times": ["structure search with the learned potential PET-MAD and D3 (202 atoms): 492 s on 16 vCPUs (AMD EPYC).", "r²SCAN+rVV10 potentials and edges of a bulk crystal in our DFT code, 2 runs (10 to 14 atoms): 6 to 23 s each on 16 vCPUs (AMD EPYC).", "HSE06 band edges of a bulk crystal in our DFT code, 2 runs (10 to 14 atoms): 8 to 87 s each on 16 vCPUs (AMD EPYC).", "r²SCAN+rVV10 relaxation of a slab in our DFT code, 2 runs (202 atoms): 1,989 to 2,348 s each on 60 vCPUs (Intel Xeon).", "r²SCAN+rVV10 single point of a slab in our DFT code, 2 runs (202 atoms): 211 to 264 s each on 60 vCPUs (Intel Xeon).", "r²SCAN+rVV10 relaxation of a slab in our DFT code, 3 runs (90 to 112 atoms): 164 to 928 s each on 16 vCPUs (AMD EPYC, Intel Xeon).", "r²SCAN+rVV10 single point of a slab in our DFT code, 3 runs (90 to 112 atoms): 36 to 191 s each on 16 vCPUs (AMD EPYC, Intel Xeon)."]}